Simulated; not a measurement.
{"reaction": "MoF6 + cyclo[CH2SiH2CH2SiH2] → Mo(CH2SiH2CH2SiH2F)F5", "site": "cyclo[CH2SiH2CH2SiH2] stands for a carbosilane ring of two Si. The surface is a low-k SiOCH.", "what": "Exchange, which opens the ring. It breaks Mo–F and Si–C, and makes Mo–C and Si–F.", "about": "In area-selective deposition, unwanted growth often starts at a few sites or flaws of the surface that should stay bare. This is one first reaction at such a site, of a precursor, a fragment of one, an inhibitor, a co-reactant or a by-product. The second reactant is a small molecule that stands for one site of a surface, and its other groups only cap the bonds that would go on into the solid. It's free in the gas, so it lacks the solid's stiffness, crowding and neighbouring sites, and a cap that bends round and binds can set a value or a trend. Each molecule is taken as a monomer, though some dimerise, as many of Al's do. The entropies and rates are those of two free molecules, so they don't give a chance of sticking to a surface. The reaction was listed by rule, so the same pair may react faster in another way, and its molecules may never have been made. A complex may be held by a cap, and needn't be the lowest. Formulas show which atoms were joined at the start, and no multiple bonds.", "method": {"program": "PySCF 2.15.1, in Gaussian basis sets with density fitting. Elements beyond Kr have scalar-relativistic core potentials, and lighter ones no relativity.", "search": "The learned potential OrbMol-v2 searched each molecule's shapes, conformers and spins. It sought the path from random guesses with the bonds half made, and by drawing the free molecules together, and followed each saddle down on both sides. Isomers of one complex are taken to interconvert freely.", "structures": "The lowest few forms of each molecule and the lowest path's saddles were relaxed in ωB97X-D3(BJ), in def2-TZVP with def2-SVP on C and H. So were that path's intermediates, and the reactants' complex and the deepest one where the potential binds them by over 34 kJ/mol, in one whole spin. That functional also gave the harmonic vibrations (by finite differences), the dipoles, the Mayer bond orders and the Hirshfeld charges, whose free atoms are spherical, spin-restricted Hartree–Fock ones.", "energies": "Single points on those structures in def2-TZVPD, with no counterpoise correction. ωB97M-V is the main method, and each molecule has the spin that is lowest in it. Open shells are unrestricted, and so is a singlet saddle, pair's complex or molecule with a partly filled d shell, where ωB97X-D3(BJ) finds that lower. Those states were tested for stability only in that functional, from which the others start. The d⁰ molecules of Cr, Ru and Os were tested too, unless a doubt says otherwise, but are taken as open shells only where all four functionals prefer that by 8 kJ/mol or more, since exact exchange favours it. Other singlet molecules are restricted and untested. r²SCAN has no exact exchange, and usually puts barriers too low. Spin–orbit coupling is left out, but for the levels of free O, OH and halogen atoms, which are from separate first-order PBE0 runs in our DFT code.", "thermal_terms": "Ideal gases at 1 bar, of rigid rotors with unscaled harmonic vibrations, each in one conformer. The entropy of modes under about 100 cm⁻¹ is damped by Grimme's formula. All the methods share these terms.", "rates": "Transition-state theory from the free reactants over each saddle, with Eckart's tunnelling. That is in series with their meeting, as hard spheres 5 Å across, and with the products' parting, by detailed balance with such a meeting (or for a single product, with its falling apart at kT/h). They're forward rates, in the limit of high pressure, with any complex in a steady state. An error of 10 kJ/mol changes one eightfold at 300 °C. The shared entropies' error can be tenfold too, and isn't in the spread."}, "known_errors": ["Against measurements on small molecules, ωB97M-V missed three of our five marks. Its reaction enthalpies are off by 7 kJ/mol on average (8%) in 27 cases with no transition metal, which passed, and by 20 (24%) in 14 with one, which missed. Its 16 rates of abstraction are off threefold on average, which passed. Its 12 other rates are off twentyfold, and their changes between like cases by 106%, which missed. The worst are its only two of transition metals: Ti(NMe2)4 with NH3 is ten million times too slow, for no known reason, and Fe(CO)4 with H2, which changes spin, 20,000 times too fast. Its 20 activation energies are off by 7 kJ/mol (42%), which missed. In that order CCSD(T), which lacks that Ti case, is off by 6%, 16%, elevenfold, eightfold and 21%. Four more cases have no calculated rate. Nearly all the rates are of silanes and germanes, and none is of Mo, W, Ru, Rh or Ir, nor of an exchange between centres, a silylation, an addition to an oxo or a transfer of O.", "In 47 random cases with a rate, most of them small, a separate search from other random starts gave one over ten times higher in 1 (2%), by 300,000 times, and over ten times lower in 2.", "DFT refines only the potential's lowest saddle for a stage, unless that fails. ", "No site's model was checked against a measurement on a surface. So a small difference between two sites may be chance."], "molecules": {"MoF6": {"spin": "singlet", "reacting_bonds": ["Mo–F 1.82 Å, order 0.97"], "charges_e": ["Mo +1.15"], "dipole_D": 0.0, "symmetry_number": 24}, "cyclo[CH2SiH2CH2SiH2]": {"spin": "singlet", "reacting_bonds": ["Si–C 1.89 Å, order 1.03"], "charges_e": ["Si +0.34"], "dipole_D": 0.4, "symmetry_number": 2}, "Mo(CH2SiH2CH2SiH2F)F5": {"spin": "singlet", "reacting_bonds": ["Mo–C 2.07 Å, order 1.15", "Si–F 1.61 Å, order 1.03"], "charges_e": ["Mo +1.05", "Si +0.42"], "dipole_D": 3.07, "symmetry_number": 1}}, "the_parted_bond_in_the_product": "Mo–F 4.31 Å, order 0.00", "reaction_enthalpy_at_298_K_kJ_mol": {"ωB97M-V": -112.0, "PW6B95-D3(BJ)": -113.1, "PBE0-D3(BJ)": -103.9, "r²SCAN-D4": -92.9, "range": "20.2 kJ/mol, 19% of their mean size", "signs": "agree"}, "of_which_zero_point_kJ_mol": 9.0, "reaction_entropy_at_298_K_J_mol_K": -139.5, "ωB97M-V_reaction_free_energy_at_1_bar_kJ_mol": {"100 °C": -58.9, "200 °C": -43.4, "300 °C": -27.8, "400 °C": -12.2}, "paths": [{"whole_spin": "singlet", "tries": 128, "path": "The lowest found. A lower one may exist.", "stages": [{"imaginary_mode_cm-1": "242i", "enthalpy_over_the_free_reactants_at_298_K_kJ_mol": {"ωB97M-V": 121.8, "PW6B95-D3(BJ)": 110.3, "PBE0-D3(BJ)": 125.8, "r²SCAN-D4": 123.8, "range": "15.5 kJ/mol, 13% of their mean size", "signs": "agree"}, "of_which_zero_point_kJ_mol": 9.0, "entropy_at_298_K_J_mol_K": -176.4, "parting": ["Mo–F 2.00 Å, order 0.59", "Si–C 2.06 Å, order 0.64"], "forming": ["Mo–C 2.36 Å, order 0.70", "Si–F 2.10 Å, order 0.31"], "charge_on_the_first_reactants_atoms_e": -0.13, "structure_Å": "Mo 0.00 0.00 0.00; F 0.12 1.55 0.99; F 0.23 0.63 -1.71; F -1.65 0.77 -0.23; F 0.49 -0.73 1.63; F 1.11 -1.43 -0.85; F -1.08 -1.48 -0.03; C 2.28 0.60 0.05; H 2.52 1.15 0.97; H 1.86 1.33 -0.65; Si 2.80 -1.36 0.38; H 3.69 -0.91 1.50; H 2.09 -2.53 0.93; C 3.92 -1.49 -1.10; H 3.45 -2.01 -1.95; H 4.92 -1.89 -0.89; Si 3.77 0.35 -1.22; H 4.91 1.12 -0.66; H 3.34 0.90 -2.52"}]}], "rates": {"°C": [100, 200, 300, 400], "log10_rate_constant_cm3_per_molecule_and_s": {"ωB97M-V": [-32.7, -29.0, -26.5, -24.8], "PW6B95-D3(BJ)": [-31.1, -27.7, -25.5, -23.9], "PBE0-D3(BJ)": [-33.3, -29.4, -26.9, -25.1], "r²SCAN-D4": [-33.0, -29.2, -26.7, -24.9], "range": [2.2, 1.7, 1.4, 1.2]}, "ωB97M-V_log10_chance_per_collision": [-23.2, -19.5, -17.1, -15.3], "ωB97M-V_limited_at_300_°C_by": "a saddle", "ωB97M-V_tunnelling_factor_at_the_highest_saddle": [1.0, 1.0, 1.0, 1.0]}, "run_times": ["search over shapes, conformers and spins, with the learned potential OrbMol-v2, 3 runs (7 to 19 atoms): 24 to 136 s each on 4 vCPUs (AMD EPYC).", "ωB97X-D3(BJ) relaxations and vibrations, and single points in four functionals, in PySCF (7 atoms): 222 s on 8 vCPUs (Intel Xeon).", "ωB97X-D3(BJ) relaxations and vibrations, and single points in four functionals, in PySCF (12 atoms): 348 s on 4 vCPUs (AMD EPYC).", "ωB97X-D3(BJ) relaxations and vibrations, and single points in four functionals, in PySCF (19 atoms): 2,440 s on 16 vCPUs (AMD EPYC).", "search for a reaction's path, with the learned potential OrbMol-v2, 2 runs (19 atoms): 546 s each on 16 vCPUs (AMD EPYC).", "ωB97X-D3(BJ) saddle search and vibrations, and single points in four functionals, in PySCF (19 atoms): 2,060 s on 16 vCPUs (Intel Xeon)."]}